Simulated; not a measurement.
{"formula": "Sc6Mg2CS", "space_group": "Fm-3m", "property": "plasma frequency and Fermi velocity", "method": {"name": "r²SCAN", "program": "The DFT code and BoltzTraP2 26.3.1", "known_error": "In our tests on 28 metals, its plasma frequencies missed the measured ones by 13% in the median and were mostly too high, most of all in the magnets Fe and FeSn, at 1.7 and 2.6 times the measured."}, "notes": ["BoltzTraP2 interpolated the bands from 104 irreducible k-points. The sums over the Fermi surface are at 300 K, without spin–orbit coupling. The plasma frequency is Drude's, unscreened. All electrons are taken to have one mean free path λ, which isn't calculated. Correlations that make electrons heavier are left out.", "These are the figures of the magnetic order that is given, and can change much with that order."], "caution": "The crystal's structure or ground state is in some doubt; see the notes after the results.", "structure": {"cell": {"a": 9.498}, "sites": [["Sc", "24e", 0.236, 0, 0], ["Mg", "8c", 0.25, 0.25, 0.25], ["C", "4a", 0, 0, 0], ["S", "4b", 0.5, 0.5, 0.5]], "relaxed_in": "r²SCAN", "starting_structure": "a guess, made by putting other elements into another crystal's structure, and relaxing or resizing it with learned potentials"}, "values": {"plasma_frequency_eV": 1.55, "rms_fermi_velocity_1e5_m_per_s": 1.78, "resistivity_times_mean_free_path_1e-16_ohm_m2": 40.4, "spin_polarisation_of_current_percent": 2}, "ground_state": {"method": "r²SCAN", "program": "dft", "energy_above_hull_meV_per_atom": 2, "magnetic_order": "ferromagnetic", "kind_of_order_is_decided_in_this_method": false}, "notes_on_the_results": {"notes": ["The mean plasma frequency is 1.11 eV for the majority spin and 1.09 eV for the minority spin, which add in squares. In these sums the two spins have 0.24 and 0.38 states per eV and atom, with root-mean-square velocities of 2.05 and 1.59 × 10⁵ m/s. With one relaxation time, the current's spin polarisation is 2%, in favour of the majority spin.", "The remaining notes are on the crystal's structure and ground state.", "The magnetic order is undecided, since a rougher run with opposed spins, which are slight within the atomic spheres, ended near or below parallel spins and wasn't followed up. DFT often gives a metal weak moments that the real one lacks, so this one's may not be real."]}, "run_times": {"this_property": ["r²SCAN single point with band energies (10 atoms, 432 k-points, bands at 20 k-points, spin-polarised): 24 s on 4 vCPUs (AMD EPYC).", "r²SCAN single point with band energies, 4 runs (10 atoms, 432 k-points, spin-polarised): from 11 s (bands at 45 k-points) to 29 s (bands at 320 k-points) on 16 vCPUs (AMD EPYC), summing to 75 s.", "BoltzTraP2, band interpolation and Boltzmann transport, 3 runs (10 atoms, 10 bands): from 4 s (20 irreducible k-points) to 5 s (104 irreducible k-points) on 4 vCPUs (AMD EPYC), summing to 14 s.", "Together these used 23 vCPU-minutes."]}}